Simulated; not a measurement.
{"property": "local vibrational modes of a defect", "host": "hexagonal La₂O₃", "formula": "La2O3", "defect": "an interstitial O paired with an interstitial O", "symbol": "O_i–O_i", "charge": "-2", "space_group_of_the_host": "P-3m1", "series": ["Local modes of an interstitial O paired with another defect, in hexagonal La₂O₃", "Local modes of O_i–O_i in hexagonal La₂O₃, by charge", "Local modes of O_i–O_i(-2) across hosts"], "method": "Every value is calculated by DFT, and not measured, in the plane-wave PAW program VASP 6.6.1, and is in the meta-GGA r²SCAN unless it's under another method's name. The cell has 120 sites, on the lattice of r²SCAN in our DFT code, with one mean-value k-point, a cutoff of 500 eV and the PAW files La_GW and O_GW_new. Its charge has a uniform background, and its forces no correction for that. Each run began with a rough one in PBEsol, from neutral atoms, whose mismatch in charge can set off a BRMIX warning there. The form and spin that it starts from were the lowest at this charge in HSE06, in a search of many sites, shapes and spins in our DFT code, on an earlier build, in which this charge is stable for some Fermi levels. That leaves out states whose carrier spreads into the host's bands. Such a search misses a lower form in about 4% of cases. r²SCAN relaxed that start, and moved each light atom (O#1 and O#2) by ±0.02 Å along three axes. The other force constants began as the perfect supercell's in r²SCAN, with guessed springs for new bonds. Those that a local mode needs were then calculated, by further moves along it, until at least 95% of it lay along calculated moves. That analysis is by our own code. To compare methods, r²SCAN, the screened hybrid HSE06 and the GGAs PBEsol and RPBE were each set to relax the defect in a cell of 70 sites with one k-point, and to move it there along the highest of those modes, up to three (only the highest of a degenerate set), allowing for a small change in their shape. All keep that one lattice. Each method's own would change its values. There is no dispersion term, spin–orbit coupling, temperature or zero-point expansion of the lattice.", "lab_check": "For modes of heavier atoms, r²SCAN passed a check against 45 measured lines in semiconductors, with none in an oxide. It found no mode for one. Its harmonic values of the rest were 2.0% off on average and 9% at worst, and its changes between defects in one host were 8% off, with the right sign in 269 of the 270 that were over 3%. HSE06 was about 2% off, and PBEsol and RPBE 3 to 4% too low. Over both H and heavier atoms, 45 isotope shifts were 4.6% off. Most of the measured lines were read in abstracts, reviews and tables, and no mode in a gap of the host's bands was among them.", "known_error": "Most defects' modes in such crystals differ by under 3% between this cell and a smaller one. But among those for which the smaller was given up, as here, they differed by up to 15%, and no cell larger than this one was tried. Harder PAW files at 950 eV changed 115 defects' modes by 0.5% on average and 7% at most. Moving every atom changed three defects' by at most 0.2%. A mode near a band's edge can count as local in one cell and not in another, and one can be missed if it's weakly localised, above all in a gap, or if it lies mostly on a displaced neighbour. Under 1,000 cm⁻¹ HSE06's values, which come from its forces, are now and then rough. ", "definitions": "A local mode here lies outside the perfect crystal's phonon bands (over 1% above their top, or in a gap and 2.5% clear of them), and has at least 30% of its kinetic energy on the light atoms and their neighbours. The defect's other atoms may have modes of their own, which are given apart, and only where they were calculated and lie over 2% above the bands. The point group is that of the atoms within about 3 Å of the defect, to 0.05 Å. Modes that it makes degenerate are given as one, at their mean, since the cell's shape and its k-points can split them, and can lower the point group too. Wavenumbers are harmonic unless they're called anharmonic, and are for each element's commonest isotope. Whether a mode shows in infrared absorption or Raman scattering isn't calculated. A light atom's force constants and own wavenumbers are with every other atom held, along its three principal axes, and aren't lines of a spectrum. Its quartiles are those of the wavenumbers among which its kinetic energy along that axis is shared once all atoms move. Inside the host's bands these are rough, since they rest mostly on the perfect crystal's force constants, and are no sharp lines. A small v is a vacancy.", "notes": ["In its shape's description a list of an atom's neighbours stops at twelve, so more can lie within its range of lengths.", "A smaller cell, of 70 sites, was tried first and given up. A light atom's bond came out 2.1% off the search's."], "structure_in_r²SCAN": {"shape": "One O lies between the sites, with 6 La at 2.50 to 2.63 Å and 6 O at 2.65 to 2.66 Å. One O lies 0.76 Å from a 6-fold site of O, with 1 O at 1.46 Å and 4 La at 2.46 to 3.17 Å. Those two atoms are 4.70 Å apart.", "point_group": "C1", "atoms_Å": {"O#1": "0.000 0.000 0.000", "O#2": "2.435 3.012 2.669", "O#3": "0.957 -0.748 -0.806", "La#4": "-1.523 -1.530 1.188", "La#5": "0.584 2.022 1.318", "La#6": "-1.499 0.746 -1.939", "La#7": "4.318 4.058 4.088", "La#8": "2.469 0.856 4.104", "La#9": "0.605 4.140 4.148", "La#10": "4.298 1.922 1.179", "La#11": "2.464 5.191 1.206", "O#12": "0.350 4.329 1.712", "O#13": "4.575 1.766 3.606", "O#14": "2.437 0.563 1.652", "O#15": "2.486 5.470 3.661", "O#16": "4.566 4.218 1.631", "O#17": "0.331 1.816 3.779", "La#18": "2.477 -1.640 1.099"}, "largest_force_left_eV/Å": 0.01}, "electrons_in_r²SCAN": {"net_spin_μB": 0, "least_gap_within_one_spin_at_the_k_point_eV": 3.75, "energies_of_other_net_spins_above_it_unrelaxed_with_70_sites_and_one_k_point_eV": {"2 μB": 4.04}}, "top_of_the_host's_phonon_bands_in_r²SCAN": "552 cm⁻¹, from the force constants of a perfect cell of 120 sites. Those lack the long-range field of the longest longitudinal optical waves, which may lie higher, or in a gap. Without that field a gap among the optical bands can also close, and a mode in it then isn't listed.", "local_modes": [{"r²SCAN_wavenumber_cm⁻¹": 925, "degeneracy": 1, "lies": "68% above the host's phonon bands", "motion": "It mainly stretches O#3–O#1.", "shares_of_its_kinetic_energy": {"O#3": 0.51, "O#1": 0.49}, "moves_for_a_longest_of_1": {"O#1": "-0.62 0.51 0.56", "O#3": "0.63 -0.53 -0.57"}, "changes_of_bonds_with_those_moves": {"O#1–O#3": 1.98, "O#1–La#4": -0.34, "O#1–La#5": -0.58, "O#1–La#18": 0.56}, "direction_of_O#1's_move": "55° from the c axis", "isotopes_in_r²SCAN": [{"change": "¹⁸O in place of ¹⁶O at O#1 and O#2", "wavenumber_cm⁻¹": 900, "shift_cm⁻¹": -25.5}, {"change": "¹⁸O in place of ¹⁶O at O#3", "wavenumber_cm⁻¹": 899, "shift_cm⁻¹": -26.4}], "by_method_with_70_sites_and_one_k_point_cm⁻¹": {"r²SCAN": 925, "HSE06": 1013, "PBEsol": 893, "RPBE": 875}, "methods'_range_as_%_of_their_mean": 14.8}, {"r²SCAN_wavenumber_cm⁻¹": 586, "degeneracy": 1, "lies": "6% above the host's phonon bands", "motion": "It's mostly a motion of other atoms, with under a tenth of its kinetic energy on O#1 and O#2.", "shares_of_its_kinetic_energy": {"O#12": 0.32, "O#15": 0.18, "O#16": 0.13, "O#13": 0.07, "O#17": 0.04, "O#2": 0.02, "O#14": 0.02}, "moves_for_a_longest_of_1": {"O#1": "-0.05 -0.06 -0.03", "O#2": "0.02 -0.25 0.02", "O#12": "-0.88 0.43 -0.21", "O#13": "0.37 -0.26 0.10", "O#14": "0.00 -0.25 -0.04", "O#15": "-0.01 0.71 0.20", "O#16": "0.56 0.25 -0.14", "O#17": "-0.30 -0.20 0.08"}, "changes_of_bonds_with_those_moves": {"O#2–La#8": -0.24, "O#2–La#10": -0.13, "O#2–La#11": 0.21, "O#2–O#12": 1.14, "O#2–O#13": 0.31, "O#2–O#15": 0.96, "O#2–O#16": 0.72, "O#2–O#17": 0.25}, "isotopes_in_r²SCAN": [{"change": "¹⁸O in place of ¹⁶O at O#1 and O#2", "wavenumber_cm⁻¹": 586, "shift_cm⁻¹": -0.5}], "by_method_with_70_sites_and_one_k_point_cm⁻¹": {"r²SCAN": 596, "HSE06": 600, "PBEsol": 572, "RPBE": 584}, "methods'_range_as_%_of_their_mean": 4.7}, {"r²SCAN_wavenumber_cm⁻¹": 582, "degeneracy": 1, "lies": "5% above the host's phonon bands, but so near them that the longest longitudinal optical waves, which the cell lacks, may reach it", "shares_of_its_kinetic_energy": {"O#13": 0.27, "O#12": 0.18, "O#2": 0.13, "O#16": 0.12, "O#14": 0.05}, "moves_for_a_longest_of_1": {"O#2": "-0.64 0.24 -0.09", "O#12": "0.69 -0.41 0.18", "O#13": "0.83 -0.51 0.24", "O#14": "-0.14 -0.40 -0.12", "O#15": "-0.13 0.05 -0.04", "O#16": "0.47 0.41 -0.19", "O#17": "0.10 0.16 -0.09"}, "changes_of_bonds_with_those_moves": {"O#2–La#5": -0.44, "O#2–La#7": 0.42, "O#2–La#8": 0.26, "O#2–La#9": -0.5, "O#2–La#10": 0.5, "O#2–La#11": -0.25, "O#2–O#12": -1.46, "O#2–O#13": 1.65, "O#2–O#15": -0.15, "O#2–O#14": 0.59, "O#2–O#16": 1.0, "O#2–O#17": -0.54}, "isotopes_in_r²SCAN": [{"change": "¹⁸O in place of ¹⁶O at O#1 and O#2", "wavenumber_cm⁻¹": 578, "shift_cm⁻¹": -3.8}], "by_method_with_70_sites_and_one_k_point_cm⁻¹": {"r²SCAN": 592, "HSE06": 606, "PBEsol": 575, "RPBE": 581}, "methods'_range_as_%_of_their_mean": 5.3}, {"r²SCAN_wavenumber_cm⁻¹": 576, "degeneracy": 1, "lies": "4% above the host's phonon bands, but so near them that the longest longitudinal optical waves, which the cell lacks, may reach it", "shares_of_its_kinetic_energy": {"O#14": 0.2, "O#15": 0.14, "O#17": 0.13, "O#2": 0.12, "O#16": 0.07, "O#13": 0.06, "O#12": 0.03}, "moves_for_a_longest_of_1": {"O#1": "-0.01 -0.08 -0.01", "O#2": "0.33 0.71 0.07", "O#3": "0.05 -0.08 0.04", "O#12": "-0.22 0.30 -0.04", "O#13": "0.50 -0.09 0.12", "O#14": "0.07 -0.97 -0.24", "O#15": "0.07 -0.80 -0.19", "O#16": "-0.51 -0.21 0.18", "O#17": "-0.72 -0.29 0.22"}, "changes_of_bonds_with_those_moves": {"O#2–La#5": 0.56, "O#2–La#7": -0.58, "O#2–La#8": 0.55, "O#2–La#9": -0.13, "O#2–La#11": -0.56, "O#2–O#12": 0.27, "O#2–O#13": 0.53, "O#2–O#15": -1.5, "O#2–O#14": 1.67, "O#2–O#16": -1.13, "O#2–O#17": 1.34}, "isotopes_in_r²SCAN": [{"change": "¹⁸O in place of ¹⁶O at O#1 and O#2", "wavenumber_cm⁻¹": 573, "shift_cm⁻¹": -3.7}]}, {"r²SCAN_wavenumber_cm⁻¹": 567, "degeneracy": 1, "lies": "3% above the host's phonon bands, but so near them that the longest longitudinal optical waves, which the cell lacks, may reach it", "motion": "It's mostly a motion of other atoms, with under a tenth of its kinetic energy on O#1 and O#2.", "shares_of_its_kinetic_energy": {"O#15": 0.27, "O#16": 0.12, "O#14": 0.1, "O#12": 0.04}, "moves_for_a_longest_of_1": {"O#2": "0.11 0.03 -0.17", "O#3": "0.05 -0.02 0.05", "O#12": "0.39 -0.11 -0.01", "O#13": "-0.15 0.02 -0.08", "O#14": "0.01 -0.58 -0.13", "O#15": "-0.01 1.00 0.10", "O#16": "-0.60 -0.27 0.05", "O#17": "-0.10 -0.13 0.00"}, "changes_of_bonds_with_those_moves": {"O#2–La#8": 0.11, "O#2–La#9": 0.16, "O#2–La#10": -0.16, "O#2–La#11": -0.14, "O#2–O#12": -0.35, "O#2–O#13": -0.16, "O#2–O#15": 0.99, "O#2–O#14": 0.55, "O#2–O#16": -0.79, "O#2–O#17": 0.3}, "isotopes_in_r²SCAN": [{"change": "¹⁸O in place of ¹⁶O at O#15", "no_value": "It then mixes with other modes, or no longer counts as local."}]}, {"r²SCAN_wavenumber_cm⁻¹": 564, "degeneracy": 1, "lies": "2% above the host's phonon bands, but so near them that the longest longitudinal optical waves, which the cell lacks, may reach it", "motion": "It's mostly a motion of other atoms, with under a tenth of its kinetic energy on O#1 and O#2.", "shares_of_its_kinetic_energy": {"O#17": 0.24, "O#14": 0.2, "O#13": 0.06, "O#2": 0.04, "O#12": 0.04, "O#16": 0.02, "O#15": 0.02}, "moves_for_a_longest_of_1": {"O#2": "0.05 -0.04 -0.42", "O#3": "-0.03 0.06 -0.06", "O#12": "0.35 -0.23 -0.05", "O#13": "0.43 -0.20 -0.06", "O#14": "0.01 0.90 0.03", "O#15": "0.02 0.28 -0.06", "O#16": "-0.24 -0.18 -0.06", "O#17": "-0.88 -0.48 0.07"}, "changes_of_bonds_with_those_moves": {"O#2–La#5": -0.22, "O#2–La#7": 0.22, "O#2–La#8": 0.21, "O#2–La#9": 0.29, "O#2–La#10": -0.3, "O#2–La#11": -0.2, "O#2–O#12": -0.47, "O#2–O#13": 0.51, "O#2–O#15": 0.43, "O#2–O#14": -1.04, "O#2–O#16": -0.43, "O#2–O#17": 1.13}, "isotopes_in_r²SCAN": [{"change": "¹⁸O in place of ¹⁶O at O#1 and O#2", "wavenumber_cm⁻¹": 562, "shift_cm⁻¹": -1.4}]}], "light_atoms_in_r²SCAN": [{"atom": "O#1", "neighbours_Å": {"O#3": 1.458, "La#4": 2.464, "La#5": 2.483, "La#6": 2.562, "La#18": 3.168}, "principal_axes": [{"axis": "-0.61 0.52 0.59", "force_constant_eV/Å²": 26.7, "own_wavenumber_cm⁻¹": 674, "quartiles_cm⁻¹": [240, 490, 930]}, {"axis": "0.65 0.76 -0.01", "force_constant_eV/Å²": 7.0, "own_wavenumber_cm⁻¹": 345, "quartiles_cm⁻¹": [330, 340, 350]}, {"axis": "0.45 -0.38 0.81", "force_constant_eV/Å²": 5.04, "own_wavenumber_cm⁻¹": 293, "quartiles_cm⁻¹": [280, 290, 310]}]}, {"atom": "O#2", "neighbours_Å": {"La#5": 2.497, "La#7": 2.579, "La#8": 2.59, "La#9": 2.61, "La#10": 2.623, "La#11": 2.625, "O#12": 2.645, "O#13": 2.647, "O#15": 2.651, "O#14": 2.651, "O#16": 2.66, "O#17": 2.663}, "principal_axes": [{"axis": "0.88 0.43 0.20", "force_constant_eV/Å²": 9.09, "own_wavenumber_cm⁻¹": 393, "quartiles_cm⁻¹": [280, 320, 510]}, {"axis": "0.43 -0.90 0.03", "force_constant_eV/Å²": 8.45, "own_wavenumber_cm⁻¹": 379, "quartiles_cm⁻¹": [270, 310, 490]}, {"axis": "0.19 0.06 -0.98", "force_constant_eV/Å²": 5.7, "own_wavenumber_cm⁻¹": 311, "quartiles_cm⁻¹": [210, 250, 330]}]}], "bonds_by_method_with_70_sites_and_one_k_point_Å": {"O#1–O#3": {"r²SCAN": 1.458, "HSE06": 1.433, "PBEsol": 1.457, "RPBE": 1.471}, "mean from O#2 to La#5, La#7 and La#8": {"r²SCAN": 2.583, "HSE06": 2.575, "PBEsol": 2.573, "RPBE": 2.586}}, "host_crystal": {"primitive_cell_Å": ["3.9352 0.0000 0.0000", "-1.9676 3.4080 0.0000", "0.0000 0.0000 6.1270"], "supercell_matrices": {"120 sites": [[2, 4, 0], [2, -2, 0], [-1, -2, -2]], "70 sites": [[2, -1, 0], [-1, -3, -1], [1, 3, -1]]}}, "run_times": ["r²SCAN relaxation, force constants and local modes, in VASP, in the small cell (72 atoms): 11,209 s on 16 vCPUs (AMD EPYC).", "r²SCAN relaxation, force constants and local modes, in VASP, in the main cell (122 atoms): 16,140 s on 32 vCPUs (AMD EPYC).", "r²SCAN relaxation and displacements, in VASP, in the small cell, begun again by direct minimisation as density mixing had failed (72 atoms): 9,229 s on 16 vCPUs (AMD EPYC).", "HSE06 relaxation and displacements, in VASP, in the small cell (72 atoms): 4,906 s on 32 vCPUs (Intel Xeon).", "PBEsol relaxation and displacements, in VASP, in the small cell (72 atoms): 1,985 s on 16 vCPUs (AMD EPYC).", "RPBE relaxation and displacements, in VASP, in the small cell (72 atoms): 1,388 s on 16 vCPUs (AMD EPYC).", "r²SCAN single point at another spin, in VASP, in the small cell (72 atoms): 656 s on 16 vCPUs (Intel Xeon)."]}